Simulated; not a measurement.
{"series": "Adsorption of Ta(NMe2)5 on monoclinic ZrO₂(-111)", "what_changes": "how the surface is ended", "about": "These values are gathered from the members' own records, and the series may have further members that aren't given here. A pair of members is compared in the methods that have both. The methods disagree on it if two put it in opposite orders, each by more than any stated margin, and it's otherwise too close to tell if one is within that margin. Signs are counted likewise. A percentage is null where the mean size is within the margin. Agreement between methods doesn't show that they're right.", "quantities": [{"quantity": "adsorption energy, in eV", "methods_and_checks": ["Plane-wave PAW DFT, with one adsorbate in a periodic slab's cell. A learned potential proposed the poses, r²SCAN+rVV10 relaxed the best, and the other functionals took its lowest structure, which they relaxed again on metals and left as it was elsewhere, so another form may be lower in them. Each value is for the lowest structure found in which the adsorbate stays whole, counted from the clean slab and the free adsorbate, and is negative for binding. A member that reacted in every start, or in effect in its lowest structure, is missing. Reactions weren't searched for and no barrier was calculated, so a member with no remark on a lower product may be only metastable too. Members can also differ in their cell, as each one's coverage shows, and unlike surfaces in their slab's thickness and in how fully they're ended."], "members": [{"member": "bare monoclinic ZrO₂(-111)", "note": "0.8 per nm²; Ta bonded to the surface's O at 1.98 Å, with 2 Ta–N bonds much stretched; its class is unchecked against measurements; its own record has a doubt", "r²SCAN+rVV10": -2.38, "rev-vdW-DF2": -1.82, "RPBE-D3": -1.87, "HSE06-D3": -2.69, "ωB97M-V": -2.74}, {"member": "fluorinated monoclinic ZrO₂(-111), with 18.0 F per nm²", "note": "0.8 per nm²; N bonded to the surface's Zr at 2.19 Å, with 2 Zr–O and 5 Zr–F bonds of the slab opened; counted from a metastable form of the clean slab; its class is unchecked against measurements", "r²SCAN+rVV10": -1.7, "rev-vdW-DF2": -1.58, "RPBE-D3": -1.91, "HSE06-D3": -1.88, "ωB97M-V": -1.82}, {"member": "hydroxylated monoclinic ZrO₂(-111), with 4.5 bridging OH per nm²", "note": "0.8 per nm²; Ta bonded to the surface's O at 2.19 Å, hydrogen-bonded, with 1 Zr–O bond of the slab opened; the search also met a lower product of a reaction, at -2.00 eV in r²SCAN+rVV10; its class is unchecked against measurements", "r²SCAN+rVV10": -1.49, "rev-vdW-DF2": -1.16, "RPBE-D3": -1.34, "HSE06-D3": -1.79, "ωB97M-V": -1.56}], "agreement": {"margin": 0.05, "all methods": {"on_each_member's_sign": {"agree": 3, "disagree": 0}, "on_each_pair's_order": {"agree": 2, "disagree": 0, "too_close_to_tell": 1}}, "rev-vdW-DF2 against r²SCAN+rVV10": {"on_each_member's_sign": {"agree": 3, "disagree": 0}, "on_each_pair's_order": {"agree": 3, "disagree": 0}, "mean_difference": 0.337, "mean_absolute_difference_as_percent_of_the_mean_size": 18.1, "mean_absolute_difference_in_changes_between_members_as_percent_of_their_mean_size": 49.4}, "RPBE-D3 against r²SCAN+rVV10": {"on_each_member's_sign": {"agree": 3, "disagree": 0}, "on_each_pair's_order": {"agree": 2, "disagree": 0, "too_close_to_tell": 1}, "mean_difference": 0.15, "mean_absolute_difference_as_percent_of_the_mean_size": 15.6, "mean_absolute_difference_in_changes_between_members_as_percent_of_their_mean_size": 80.9}, "HSE06-D3 against r²SCAN+rVV10": {"on_each_member's_sign": {"agree": 3, "disagree": 0}, "on_each_pair's_order": {"agree": 3, "disagree": 0}, "mean_difference": -0.263, "mean_absolute_difference_as_percent_of_the_mean_size": 14.2, "mean_absolute_difference_in_changes_between_members_as_percent_of_their_mean_size": 14.6}, "ωB97M-V against r²SCAN+rVV10": {"on_each_member's_sign": {"agree": 3, "disagree": 0}, "on_each_pair's_order": {"agree": 3, "disagree": 0}, "mean_difference": -0.183, "mean_absolute_difference_as_percent_of_the_mean_size": 9.9, "mean_absolute_difference_in_changes_between_members_as_percent_of_their_mean_size": 32.6}}}]}